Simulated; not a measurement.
{"formula": "TlGd(CO3)2", "space_group": "C2/c", "property": "band gap", "method": {"name": "HSE06, without phonons or spin–orbit coupling, but for the values that name the coupling", "program": "dft", "known_error": "In our tests on crystals other than halides to which it gave 4 to 6 eV, HSE06 missed 14 measured band gaps by 0.4 eV on average, nearly always too narrow, and 28 edges of absorption by as much, either way."}, "notes": ["That is with the moments along c, and is only an estimate, since a magnet's band edges may be other states in the two methods.", "Coordinates of k are in the reciprocal axes of the conventional cell.", "The remaining notes are on the crystal's structure and ground state.", "r²SCAN can choose the wrong magnetic order, or give one to a crystal that really has none."], "caution": "The crystal's structure or ground state is in some doubt; see the notes after the results.", "values": {"band_gap_eV": 5.71, "gap_type": "indirect", "valence_top_at": "Γ", "conduction_bottom_at": "zone-boundary point k = (0.5, 0.5, 0)", "least_direct_gap_eV": 5.99, "least_direct_gap_at": "zone-boundary point k = (0, 1, 0)", "band_gap_with_spin_orbit_eV": 5.58}, "structure": {"cell": {"a": 8.849, "b": 9.452, "c": 7.11, "beta": 111.29}, "sites": [["Tl", "4e", 0, 0.1092, 0.25], ["Gd", "4e", 0, 0.5992, 0.25], ["C", "8f", 0.2273, 0.3779, 0.2519], ["O", "8f", 0.0854, 0.3812, 0.1062], ["O", "8f", 0.1719, 0.22, 0.7342], ["O", "8f", 0.2433, 0.0211, 0.6186]], "relaxed_in": "r²SCAN", "starting_structure": "a guess, made by putting other elements into another crystal's structure, and relaxing or resizing it with learned potentials"}, "ground_state": {"method": "r²SCAN", "program": "dft", "energy_above_hull_meV_per_atom": 0, "band_gap_eV": 4.23, "band_gap_with_spin_orbit_eV": 4.1, "magnetic_order": "antiferromagnetic", "kind_of_order_is_decided_in_this_method": false}, "notes_on_the_results": {"notes": ["The gap with spin–orbit coupling is HSE06's, less the 0.13 eV that the coupling takes from the gap in r²SCAN on this structure.", "The remaining notes are on the crystal's structure and ground state.", "The magnetic order is undecided, since the lowest states are too close to rank with confidence."]}, "run_times": {"this_property": ["HSE06 single point with band energies (20 atoms, 18 k-points, bands at 8 k-points, spin-polarised): 99 s on 16 vCPUs (Intel Xeon)."]}}